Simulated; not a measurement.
{"material": "P6/mmm NbAu₂(11-20) on P-43m Cu₃TaSe₄(100)", "family": "metals on semiconductors and insulators", "design": {"substrate": "Cu3TaSe4", "film": "NbAu2", "fit": 1}, "method": "One abrupt interface between two stoichiometric slabs in vacuum, at 0 K, with the film strained to the substrate. Indices are on the axes of each space group's standard setting. Each crystal was relaxed beforehand in r²SCAN+rVV10 in VASP. The learned potential PET-MAD ranked its faces and endings, and with D3 chose the arrangement, and but for magnetic metals and some other magnets set the film's thinning and inner displacements and each slab's far face, which DFT holds as they are. r²SCAN+rVV10 in our DFT code (PAW, 480 eV, dipole correction) relaxed up to 6 Å on each side of the interface, and the same atoms of each slab alone, for up to three pairs of endings. The values are those of the pair with the highest work of separation less the cost of its two cuts, which is the potential's less what the bare slabs gain in DFT. Band edges are those of the unstrained bulk crystals in HSE06, plus any spin–orbit shift from r²SCAN in VASP, lined up by the atoms' potentials in each slab's middle, and followed to the interface along any field there.", "check_against_measurements": {"summary": "The barriers were compared with published measurements on 249 pairs, whatever face was measured and with a pair's two barriers related by its measured gap, and were 0.45 eV off for electrons and 0.53 for holes (root mean square), with the largest misses on wide gaps. Their differences between two substrates under one metal beat predicting none, though for electrons only narrowly without the gaps of over 5 eV, but those between two metals on one substrate didn't: they were 0.44 eV off against 0.38, though 70% of those measured at 0.2 eV or more had the right sign. The works were compared with those of 62 pairs, mostly from liquid drops on ceramics or glass and then raised by 28% (the median by which the solid metals' calculated surface energies exceed their liquids' measured surface tensions), and were 0.76 J/m² too high on average, most of all on nitrides, SiC and diamond, and their differences were worse than predicting none (1.04 against 0.54 J/m²). The dipole is unchecked. Where two metals' barriers were calculated to differ by 0.65 eV or more, the measured difference was typically a third of that, so a ranking of metals is the calculation's, and may not hold in real contacts. The 25 electron barriers that were calculated at 0.6 eV or less, with 1.5 eV or more for holes, were 0.5 eV too low on average. About a fifth of the library was added after this comparison: most of its magnets, ordered alloys and semimetals, every crystal of over 24 atoms, and those with Pr, Nd or a noble gas. Eleven electron barriers with those metals, seven of them Cr's, were then 0.77 eV off, or 0.43 without Cr on BN, which was 2.2 eV too low. Three more were stopped unfinished.", "properties": {"electron barrier": {"bar": "missed, with an error in a change of substrate of 0.63 eV, against a bar of 0.40 and 1.31 for predicting no change", "least_change_taken_as_resolved": "0.65 eV"}, "hole barrier": {"bar": "missed, with an error in a change of substrate of 0.80 eV, against a bar of 0.40 and 1.71 for predicting no change", "least_change_taken_as_resolved": "0.8 eV"}}, "failed": {"a barrier's change between two metals on one substrate": "an error of 0.44 eV, against a bar of 0.40 and 0.38 for predicting no change", "work of separation": "an error in a change of 1.04 J/m², against a bar of 0.45 and 0.54 for predicting no change"}}, "warnings": ["Nothing tests how far the two crystals would react in time, or whether this interface could be grown. Other faces, endings or oxygen contents can give very different values."], "caution": "Some of these results are doubtful; see the notes after them.", "substrate": {"formula": "Cu3TaSe4", "space_group": "P-43m", "lattice_lengths_A": [5.619, 5.619, 5.619], "face": "(100)", "cells_in_the_ending": 2, "outer_planes_before_relaxing": "Cu, Se₄ at 1.4 Å, Cu₄Ta₂ at 2.8 Å", "on_the_relaxed_bare_face": "each element's outermost atom lies at a depth of 0.0 Å for Se, 1.4 Å for Cu and 1.5 Å for Ta", "hse06_gap_eV": 2.39, "r2scan_rvv10_gap_without_spin_orbit_coupling_eV": 1.74, "spin_orbit_coupling_included": true, "bare_ionisation_energy_eV": 6.19, "bare_electron_affinity_eV": 3.8}, "film": {"formula": "NbAu2", "space_group": "P6/mmm", "lattice_lengths_A": [4.65, 4.65, 2.733], "face": "(11-20)", "cells_in_the_ending": 1, "outer_planes_before_relaxing": "NbAu₂, NbAu₂ at 2.3 Å", "on_the_relaxed_bare_face": "each element's outermost atom lies at a depth of 0.0 Å for Au and 0.3 Å for Nb", "note": "The lattice lengths are the unstrained crystal's, and the bare levels the strained film's.", "bare_work_function_eV": 5.29}, "fit": "3 cells of NbAu₂(11-20) on 2 of Cu₃TaSe₄(100), with [1-100] along [011], in 63.2 Å² and 109 atoms; the film is strained by −1.3% and −3.1% in the plane and +1.8% along its normal", "values": {"electron_barrier_eV": 0.85, "hole_barrier_eV": 1.55, "work_of_separation_J_per_m2": 1.07, "shortest_distance_across_A": 2.6, "interface_dipole_eV": 0.64}, "standard_errors": {}, "definitions": {"electron_barrier_eV": "The substrate's conduction edge less the Fermi level.", "hole_barrier_eV": "The Fermi level less the substrate's valence edge.", "work_of_separation_J_per_m2": "The energy to part the interface into two relaxed slabs, with the film still strained.", "shortest_distance_across_A": "The shortest distance between an atom of the substrate and one of the film.", "interface_dipole_eV": "How far joining raises the film's levels against the substrate's, from where a common vacuum level puts them."}, "search": ["the learned potential PET-MAD, with D3's dispersion, relaxed 32 placings, and has a work of separation of 1.23 J/m² for this one", "Cu₃TaSe₄(100) is made neutral by a partly filled outer plane, and ends, before relaxing and in 2 cells of its face, in Cu, Se₄ at 1.4 Å, Cu₄Ta₂ at 2.8 Å", "NbAu₂ ends, before relaxing and in one cell of its face, in NbAu₂, NbAu₂ at 2.3 Å"], "other_endings": [], "bonding": "shortest distance across 2.60 Å (Au–Cu, the film's atom first); contacts within 1.17 times their covalent radii and 0.7 Å of both atoms' shortest: Au–Cu 3.2 per nm² at 2.60 Å, Nb–Se 6.3 per nm² at 2.68–3.12 Å, Nb–Cu 1.6 per nm² at 2.80 Å, Au–Se 6.3 per nm² at 2.91–2.99 Å", "structure": {"cell_A": [[5.619, 5.619, 0.0], [-5.619, 5.619, 0.0], [0.0, 0.0, 46.08]], "symbols": "Cu Se Se Se Se Cu Cu Ta Cu Cu Ta Se Se Se Se Cu Cu Se Se Se Se Cu Cu Ta Cu Cu Ta Se Se Se Se Cu Cu Se Se Se Se Cu Cu Ta Cu Cu Ta Se Se Se Se Cu Cu Se Se Se Se Cu Cu Ta Cu Cu Ta Se Se Se Se Cu Nb Au Au Nb Au Au Nb Au Au Nb Au Au Nb Au Au Nb Au Au Nb Au Au Nb Au Au Nb Au Au Nb Au Au Nb Au Au Nb Au Au Nb Au Au Nb Au Au Nb Au Au", "substrate_atoms": 64, "positions_from_the_learned_potential_A": [[2.8, 2.81, 6.73], [4.24, 4.24, 7.85], [1.37, 1.38, 7.86], [-1.39, 4.23, 7.82], [1.39, 7.01, 7.81], [0.0, 8.36, 9.25], [2.74, 5.62, 9.25], [2.81, 2.81, 9.3], [-0.0, 2.87, 9.25], [-2.76, 5.61, 9.25], [2.81, 8.43, 9.15], [1.39, 4.22, 10.69], [-1.4, 7.01, 10.69], [1.41, 9.82, 10.61], [4.2, 7.03, 10.61], [-2.81, 8.43, 12.05], [2.81, 8.43, 12.05], [4.22, 4.22, 13.45], [-4.22, 7.02, 13.45], [-1.4, 4.22, 13.45], [1.4, 7.02, 13.45], [-0.0, 8.43, 14.86], [2.81, 5.62, 14.86], [-2.81, 8.43, 14.86], [0.0, 2.81, 14.86], [-2.81, 5.62, 14.86], [2.81, 8.43, 14.86], [1.4, 4.22, 16.27], [-1.4, 7.02, 16.27], [-4.22, 4.22, 16.27], [-1.4, 1.4, 16.27], [-2.81, 8.43, 17.67], [2.81, 8.43, 17.67], [4.22, 4.22, 19.07], [-4.22, 7.02, 19.07], [-1.4, 4.22, 19.07], [1.4, 7.02, 19.07], [-0.0, 8.43, 20.48], [2.81, 5.62, 20.48], [-2.81, 8.43, 20.48], [0.0, 2.81, 20.48], [-2.81, 5.62, 20.48], [2.81, 8.43, 20.48], [1.4, 4.22, 21.89], [-1.4, 7.02, 21.89], [-4.22, 4.22, 21.89], [-1.4, 1.4, 21.89], [-2.81, 8.43, 23.35], [2.8, 8.42, 23.22], [-1.45, 9.78, 24.8], [-4.13, 7.11, 24.86], [-1.37, 4.24, 24.5], [1.38, 7.0, 24.53], [0.04, 8.38, 25.95], [2.76, 5.66, 25.94], [-2.78, 8.46, 26.44], [0.03, 2.97, 26.0], [-2.65, 5.65, 25.99], [-2.8, 2.82, 25.94], [1.28, 4.53, 27.46], [-1.09, 6.89, 27.47], [-4.22, 4.26, 27.28], [-1.36, 1.4, 27.28], [-1.25, 4.36, 27.73], [1.87, 3.76, 39.02], [4.62, 4.64, 39.35], [1.0, 1.02, 39.35], [-0.93, 0.95, 36.94], [1.85, 1.87, 36.84], [3.77, 3.78, 36.84], [1.88, 3.76, 34.5], [4.67, 4.69, 34.5], [0.94, 0.96, 34.5], [-0.93, 0.94, 32.1], [1.84, 1.85, 32.15], [3.75, 3.75, 32.17], [1.92, 3.72, 29.89], [4.65, 4.67, 29.73], [1.03, 1.04, 29.6], [-1.87, 7.51, 39.02], [0.87, 8.39, 39.35], [-2.75, 4.77, 39.35], [-4.68, 4.7, 36.94], [-1.89, 5.61, 36.84], [0.02, 7.53, 36.84], [-1.87, 7.5, 34.5], [0.93, 8.43, 34.5], [-2.8, 4.71, 34.5], [-4.69, 4.7, 32.1], [-1.87, 5.64, 32.17], [0.02, 7.52, 32.15], [-1.91, 7.55, 29.89], [0.89, 8.38, 29.72], [-2.79, 4.71, 29.81], [0.0, 5.64, 39.02], [2.75, 6.52, 39.35], [-0.88, 2.89, 39.35], [-2.8, 2.82, 36.94], [-0.02, 3.74, 36.84], [1.89, 5.66, 36.84], [0.0, 5.63, 34.5], [2.8, 6.56, 34.5], [-0.93, 2.83, 34.5], [-2.81, 2.82, 32.14], [0.01, 3.76, 32.17], [1.89, 5.65, 32.15], [0.0, 5.63, 29.84], [2.75, 6.52, 29.71], [-0.92, 2.83, 29.81]], "relaxed_positions_A": [[2.8, 2.81, 6.73], [4.24, 4.24, 7.85], [1.37, 1.38, 7.86], [-1.39, 4.23, 7.82], [1.39, 7.01, 7.81], [0.0, 8.36, 9.25], [2.74, 5.62, 9.25], [2.81, 2.81, 9.3], [-0.0, 2.87, 9.25], [-2.76, 5.61, 9.25], [2.81, 8.43, 9.15], [1.39, 4.22, 10.69], [-1.4, 7.01, 10.69], [1.41, 9.82, 10.61], [4.2, 7.03, 10.61], [-2.81, 8.43, 12.05], [2.81, 8.43, 12.05], [4.22, 4.22, 13.45], [-4.22, 7.02, 13.45], [-1.4, 4.22, 13.45], [1.4, 7.02, 13.45], [0.0, 8.43, 14.86], [2.81, 5.62, 14.86], [-2.81, 8.43, 14.86], [0.0, 2.81, 14.86], [-2.81, 5.62, 14.86], [2.81, 8.43, 14.86], [1.4, 4.22, 16.27], [-1.4, 7.02, 16.27], [-4.22, 4.22, 16.27], [-1.4, 1.4, 16.27], [-2.81, 8.43, 17.67], [2.81, 8.43, 17.67], [4.22, 4.22, 19.07], [-4.22, 7.02, 19.07], [-1.4, 4.22, 19.07], [1.4, 7.02, 19.07], [0.0, 8.43, 20.48], [2.81, 5.62, 20.48], [-2.81, 8.43, 20.48], [0.0, 2.81, 20.48], [-2.81, 5.62, 20.48], [2.81, 8.43, 20.48], [1.4, 4.22, 21.89], [-1.4, 7.02, 21.89], [-4.22, 4.22, 21.89], [-1.4, 1.4, 21.89], [-2.83, 8.41, 23.34], [2.81, 8.43, 23.21], [-1.46, 9.78, 24.75], [-4.15, 7.09, 24.85], [-1.37, 4.25, 24.5], [1.38, 7.0, 24.5], [0.03, 8.38, 25.92], [2.76, 5.65, 25.92], [-2.78, 8.46, 26.4], [-0.01, 2.93, 26.03], [-2.69, 5.6, 26.03], [-2.8, 2.82, 25.92], [1.28, 4.5, 27.42], [-1.12, 6.9, 27.43], [-4.22, 4.2, 27.33], [-1.42, 1.4, 27.33], [-1.23, 4.39, 27.84], [1.89, 3.78, 39.1], [4.64, 4.66, 39.44], [1.01, 1.04, 39.44], [-0.91, 0.97, 37.02], [1.87, 1.88, 36.92], [3.78, 3.8, 36.92], [1.89, 3.77, 34.58], [4.69, 4.7, 34.58], [0.96, 0.97, 34.58], [-0.89, 0.95, 32.2], [1.88, 1.89, 32.24], [3.77, 3.78, 32.25], [1.94, 3.74, 29.9], [4.67, 4.68, 29.82], [1.01, 1.02, 29.79], [-1.85, 7.52, 39.1], [0.89, 8.4, 39.44], [-2.73, 4.78, 39.44], [-4.66, 4.71, 37.02], [-1.88, 5.63, 36.92], [0.04, 7.54, 36.92], [-1.85, 7.52, 34.58], [0.95, 8.45, 34.58], [-2.78, 4.72, 34.58], [-4.68, 4.74, 32.2], [-1.85, 5.65, 32.25], [0.04, 7.54, 32.23], [-1.89, 7.56, 29.9], [0.9, 8.4, 29.83], [-2.78, 4.73, 29.9], [0.02, 5.65, 39.1], [2.76, 6.53, 39.44], [-0.86, 2.91, 39.44], [-2.79, 2.84, 37.02], [-0.0, 3.76, 36.92], [1.91, 5.67, 36.92], [0.02, 5.65, 34.58], [2.82, 6.58, 34.58], [-0.91, 2.85, 34.58], [-2.8, 2.83, 32.2], [0.02, 3.78, 32.25], [1.91, 5.67, 32.23], [-0.01, 5.62, 30.03], [2.77, 6.53, 29.83], [-0.9, 2.84, 29.9]], "largest_force_eV_per_A": 0.068}, "notes_on_the_results": {"known_limit": "No atom of Cu₃TaSe₄ moved so far in the joined cell, so that slab may have rearranged differently there, or not at all. Against measurements of liquid metals on crystals with a gap, this method's works of separation did worse than predicting no change. They are those of ideal, clean faces, and can be many times the measured ones, above all on diamond, SiC and nitrides.", "warnings": ["Cu₃TaSe₄'s bare levels, and so the dipole, are those of its partly filled plane, and may be far from a real surface's. So may the line-up, where the crystals hardly bond.", "The joined cell has rearranged, moving an atom of Cu in Cu₃TaSe₄ by 2.5 Å, and another search could end elsewhere.", "Alone, the slab of Cu₃TaSe₄ has rearranged, moving an atom of Cu by 4.0 Å, much as in the joined cell. Its bare levels are that slab's, and the work is measured against it."]}, "run_times": ["structure search with the learned potential PET-MAD and D3 (109 atoms): 192 s on 16 vCPUs (AMD EPYC).", "r²SCAN+rVV10 potentials and edges of a bulk crystal in our DFT code (8 atoms): 5 s on 16 vCPUs (AMD EPYC).", "HSE06 band edges of a bulk crystal in our DFT code (8 atoms): 12 s on 16 vCPUs (AMD EPYC).", "r²SCAN+rVV10 relaxation of a slab in our DFT code, 3 runs (45 to 109 atoms): 48 to 595 s each on 16 vCPUs (AMD EPYC).", "r²SCAN+rVV10 single point of a slab in our DFT code, 3 runs (45 to 109 atoms): 46 to 271 s each on 16 vCPUs (AMD EPYC)."]}